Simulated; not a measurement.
{"material": "Fd-3m LaRu₂(111) on I4₁/amd SrCu₂O₂(100)", "family": "metals on semiconductors and insulators", "design": {"substrate": "SrCu2O2", "film": "LaRu2", "fit": 1}, "method": "One abrupt interface between two stoichiometric slabs in vacuum, at 0 K, with the film strained to the substrate. Indices are on the axes of each space group's standard setting. Each crystal was relaxed beforehand in r²SCAN+rVV10 in VASP. The learned potential PET-MAD ranked its faces and endings, and with D3 chose the arrangement, and but for magnetic metals and some other magnets set the film's thinning and inner displacements and each slab's far face, which DFT holds as they are. r²SCAN+rVV10 in our DFT code (PAW, 480 eV, dipole correction) relaxed up to 6 Å on each side of the interface, and the same atoms of each slab alone, for up to three pairs of endings. The values are those of the pair with the highest work of separation less the cost of its two cuts, which is the potential's less what the bare slabs gain in DFT. Band edges are those of the unstrained bulk crystals in HSE06, plus any spin–orbit shift from r²SCAN in VASP, lined up by the atoms' potentials in each slab's middle, and followed to the interface along any field there.", "check_against_measurements": {"summary": "The barriers were compared with published measurements on 249 pairs, whatever face was measured and with a pair's two barriers related by its measured gap, and were 0.45 eV off for electrons and 0.53 for holes (root mean square), with the largest misses on wide gaps. Their differences between two substrates under one metal beat predicting none, though for electrons only narrowly without the gaps of over 5 eV, but those between two metals on one substrate didn't: they were 0.44 eV off against 0.38, though 70% of those measured at 0.2 eV or more had the right sign. The works were compared with those of 62 pairs, mostly from liquid drops on ceramics or glass and then raised by 28% (the median by which the solid metals' calculated surface energies exceed their liquids' measured surface tensions), and were 0.76 J/m² too high on average, most of all on nitrides, SiC and diamond, and their differences were worse than predicting none (1.04 against 0.54 J/m²). The dipole is unchecked. Where two metals' barriers were calculated to differ by 0.65 eV or more, the measured difference was typically a third of that, so a ranking of metals is the calculation's, and may not hold in real contacts. The 25 electron barriers that were calculated at 0.6 eV or less, with 1.5 eV or more for holes, were 0.5 eV too low on average. About a fifth of the library was added after this comparison: most of its magnets, ordered alloys and semimetals, every crystal of over 24 atoms, and those with Pr, Nd or a noble gas. Eleven electron barriers with those metals, seven of them Cr's, were then 0.77 eV off, or 0.43 without Cr on BN, which was 2.2 eV too low. Three more were stopped unfinished.", "properties": {"electron barrier": {"bar": "missed, with an error in a change of substrate of 0.63 eV, against a bar of 0.40 and 1.31 for predicting no change", "least_change_taken_as_resolved": "0.65 eV"}, "hole barrier": {"bar": "missed, with an error in a change of substrate of 0.80 eV, against a bar of 0.40 and 1.71 for predicting no change", "least_change_taken_as_resolved": "0.8 eV"}}, "failed": {"a barrier's change between two metals on one substrate": "an error of 0.44 eV, against a bar of 0.40 and 0.38 for predicting no change", "work of separation": "an error in a change of 1.04 J/m², against a bar of 0.45 and 0.54 for predicting no change"}}, "known_limit": "Against measurements of liquid metals on crystals with a gap, this method's works of separation did worse than predicting no change. They are those of ideal, clean faces, and can be many times the measured ones, above all on diamond, SiC and nitrides. Our DFT code often warns that a k-mesh, which is shifted off Γ, lacks the crystal's symmetry. For 107 bulk crystals with that warning, the HSE06 gaps were within 0.1 eV of VASP's. Its effect on the slabs is untested.", "warnings": ["Nothing tests how far the two crystals would react in time, or whether this interface could be grown. Other faces, endings or oxygen contents can give very different values."], "caution": "Some of these results are doubtful; see the notes after them.", "substrate": {"formula": "SrCu2O2", "space_group": "I4_1/amd", "lattice_lengths_A": [5.418, 5.418, 9.833], "face": "(100)", "cells_in_the_ending": 1, "outer_planes_before_relaxing": "Cu, Sr₂Cu₂O₄ at 1.4 Å, Cu₂ at 2.7 Å (the cut goes through a plane of Cu₂, and leaves it partly filled, with Cu)", "on_the_relaxed_bare_face": "each element's outermost atom lies at a depth of 0.0 Å for Cu, 0.4 Å for O and 0.5 Å for Sr", "hse06_gap_eV": 3.09, "r2scan_rvv10_gap_without_spin_orbit_coupling_eV": 2.03, "spin_orbit_coupling_included": true, "bare_ionisation_energy_eV": 4.73, "bare_electron_affinity_eV": 1.64}, "film": {"formula": "LaRu2", "space_group": "Fd-3m", "lattice_lengths_A": [7.657, 7.657, 7.657], "face": "(111)", "cells_in_the_ending": 1, "outer_planes_before_relaxing": "Ru, La at 0.6 Å, Ru₃ at 2.2 Å", "on_the_relaxed_bare_face": "each element's outermost atom lies at a depth of 0.0 Å for La and 0.0 Å for Ru", "note": "The lattice lengths are the unstrained crystal's, and the bare levels the strained film's.", "bare_work_function_eV": 2.85}, "fit": "2 cells of LaRu₂(111) on 1 of SrCu₂O₂(100), with [10-1] along [010], in 53.3 Å² and 106 atoms; the film is strained by +4.8% and +0.1% in the plane and −3.4% along its normal", "values": {"electron_barrier_eV": 0.91, "hole_barrier_eV": 2.19, "work_of_separation_J_per_m2": 2.22, "shortest_distance_across_A": 2.19, "interface_dipole_eV": 0.31}, "standard_errors": {}, "definitions": {"electron_barrier_eV": "The substrate's conduction edge less the Fermi level.", "hole_barrier_eV": "The Fermi level less the substrate's valence edge.", "work_of_separation_J_per_m2": "The energy to part the interface into two relaxed slabs, with the film still strained.", "shortest_distance_across_A": "The shortest distance between an atom of the substrate and one of the film.", "interface_dipole_eV": "How far joining raises the film's levels against the substrate's, from where a common vacuum level puts them."}, "search": ["the learned potential PET-MAD, with D3's dispersion, relaxed 32 placings of 2 pairs of endings, and has a work of separation of 2.45 J/m² for this one", "SrCu₂O₂ ends, before relaxing and in one cell of its face, in Cu, Sr₂Cu₂O₄ at 1.4 Å, Cu₂ at 2.7 Å (the cut goes through a plane of Cu₂, and leaves it partly filled, with Cu)", "LaRu₂ ends, before relaxing and in one cell of its face, in Ru, La at 0.6 Å, Ru₃ at 2.2 Å"], "other_endings": ["in the same DFT with LaRu₂ ending in La, Ru₃ at 1.7 Å, which ranks 0.26 J/m² behind: electron barrier 0.88 eV, hole barrier 2.21 eV, dipole −0.40 eV and work of separation 1.94 J/m², with a bare work function of 2.11 eV for LaRu₂ and La–O nearest across (its joined cell's furthest atom, of Cu, moved 2.71 Å; less sure, for a rearranged joined cell and the start of a reaction or of mixing)"], "bonding": "shortest distance across 2.19 Å (Ru–O, the film's atom first); contacts within 1.17 times their covalent radii and 0.7 Å of both atoms' shortest: Ru–O 1.9 per nm² at 2.19 Å, La–O 3.8 per nm² at 2.33–2.37 Å, Ru–Cu 9.4 per nm² at 2.56–2.62 Å, Ru–Sr 1.9 per nm² at 3.15 Å", "structure": {"cell_A": [[5.418, 0.0, 0.0], [0.0, 9.833, 0.0], [0.0, 0.0, 44.8]], "symbols": "Cu Sr Sr Cu Cu O O O O Cu Cu Sr Sr Cu Cu O O O O Cu Cu Sr Sr Cu Cu O O O O Cu Cu Sr Sr Cu Cu O O O O Cu Cu Sr Sr Cu Cu O O O O Cu Cu Sr Sr Cu Cu O O O O Cu Cu Sr Sr Cu Cu O O O O Cu La Ru Ru Ru La Ru La Ru Ru Ru La Ru La Ru Ru Ru La Ru La Ru Ru Ru La Ru La Ru Ru Ru La Ru La Ru Ru Ru La Ru", "substrate_atoms": 70, "positions_from_the_learned_potential_A": [[5.42, 0.55, 6.91], [2.71, 2.34, 7.49], [0.0, 4.89, 7.46], [1.36, 8.48, 7.43], [4.05, 8.47, 7.43], [5.42, 2.39, 7.36], [2.7, 4.7, 7.5], [2.71, 9.7, 7.61], [5.42, 7.28, 7.61], [2.71, 5.97, 8.78], [0.0, 1.54, 9.07], [5.42, 7.35, 10.16], [2.71, 9.76, 10.18], [4.06, 3.64, 10.16], [1.36, 3.64, 10.16], [2.71, 7.28, 10.1], [5.42, 0.03, 10.21], [0.0, 4.89, 10.19], [2.71, 2.39, 10.16], [0.0, 1.19, 11.6], [2.71, 6.1, 11.5], [2.71, 2.46, 12.9], [5.42, 4.92, 12.9], [1.35, 8.6, 12.9], [4.06, 8.6, 12.9], [0.0, 2.47, 12.9], [2.71, 4.9, 12.9], [2.71, 0.01, 12.9], [5.42, 7.36, 12.9], [2.71, 6.15, 14.25], [0.0, 1.23, 14.25], [0.0, 7.37, 15.6], [2.71, 0.0, 15.6], [4.06, 3.69, 15.6], [1.35, 3.69, 15.6], [2.71, 7.39, 15.6], [5.42, 9.82, 15.6], [0.0, 4.93, 15.6], [2.71, 2.44, 15.6], [0.0, 1.23, 16.96], [2.71, 6.15, 16.96], [2.71, 2.46, 18.31], [0.0, 4.92, 18.31], [1.35, 8.6, 18.31], [4.06, 8.6, 18.31], [0.0, 2.47, 18.31], [2.71, 4.9, 18.31], [2.71, 0.01, 18.31], [5.42, 7.36, 18.31], [2.71, 6.02, 19.79], [5.42, 1.25, 19.69], [5.42, 7.35, 21.15], [2.71, 9.74, 20.84], [4.05, 3.79, 21.06], [1.38, 3.79, 21.06], [2.71, 7.2, 21.22], [5.41, 9.81, 21.03], [0.0, 4.96, 21.34], [2.71, 2.51, 20.87], [5.42, 1.12, 22.47], [2.71, 5.91, 22.56], [2.71, 2.41, 23.38], [0.0, 4.92, 24.06], [1.34, 8.83, 23.85], [4.07, 8.84, 23.86], [5.42, 2.44, 23.77], [2.71, 4.91, 24.17], [2.7, 0.06, 23.22], [5.41, 7.5, 23.94], [2.69, 9.76, 25.76], [3.47, 9.5, 37.89], [4.25, 7.24, 36.43], [1.36, 7.42, 36.33], [0.23, 0.03, 36.47], [2.64, 0.1, 34.72], [2.58, 6.71, 34.34], [5.32, 8.31, 33.69], [1.38, 5.85, 32.11], [3.99, 5.83, 32.11], [2.67, 8.24, 32.11], [5.4, 8.24, 30.48], [2.68, 0.07, 30.14], [2.7, 6.66, 29.37], [1.42, 9.18, 27.88], [4.01, 9.19, 27.86], [0.0, 6.58, 27.76], [2.71, 6.68, 25.93], [0.01, 8.23, 26.01], [0.76, 4.58, 37.89], [1.54, 2.32, 36.43], [4.07, 2.5, 36.33], [2.94, 4.95, 36.47], [5.35, 5.02, 34.72], [5.29, 1.79, 34.34], [2.61, 3.4, 33.69], [4.09, 0.93, 32.11], [1.28, 0.91, 32.11], [5.38, 3.32, 32.11], [2.68, 3.34, 30.4], [5.38, 5.0, 30.14], [5.4, 1.69, 29.36], [4.22, 4.27, 27.77], [1.18, 4.27, 27.75], [2.71, 1.66, 27.72], [0.0, 1.62, 25.96], [2.71, 3.61, 26.08]], "relaxed_positions_A": [[5.42, 0.55, 6.91], [2.71, 2.34, 7.49], [0.0, 4.89, 7.46], [1.36, 8.48, 7.43], [4.05, 8.47, 7.43], [5.42, 2.39, 7.36], [2.7, 4.7, 7.5], [2.71, 9.7, 7.61], [5.42, 7.28, 7.61], [2.71, 5.97, 8.78], [0.0, 1.54, 9.07], [5.42, 7.35, 10.16], [2.71, 9.76, 10.18], [4.06, 3.64, 10.16], [1.36, 3.64, 10.16], [2.71, 7.28, 10.1], [5.42, 0.03, 10.21], [0.0, 4.89, 10.19], [2.71, 2.39, 10.16], [0.0, 1.19, 11.6], [2.71, 6.1, 11.5], [2.71, 2.46, 12.9], [5.42, 4.92, 12.9], [1.35, 8.6, 12.9], [4.06, 8.6, 12.9], [0.0, 2.47, 12.9], [2.71, 4.9, 12.9], [2.71, 0.01, 12.9], [5.42, 7.36, 12.9], [2.71, 6.15, 14.25], [0.0, 1.23, 14.25], [0.0, 7.37, 15.6], [2.71, 0.0, 15.6], [4.06, 3.69, 15.6], [1.35, 3.69, 15.6], [2.71, 7.39, 15.6], [5.42, 9.82, 15.6], [0.0, 4.93, 15.6], [2.71, 2.44, 15.6], [0.0, 1.23, 16.96], [2.71, 6.15, 16.96], [2.71, 2.46, 18.31], [0.0, 4.92, 18.31], [1.35, 8.6, 18.31], [4.06, 8.6, 18.31], [0.0, 2.47, 18.31], [2.71, 4.9, 18.31], [2.71, 0.01, 18.31], [5.42, 7.36, 18.31], [2.71, 6.12, 19.7], [5.42, 1.28, 19.7], [5.42, 7.43, 21.06], [2.71, 9.87, 20.94], [4.06, 3.78, 21.02], [1.35, 3.78, 21.02], [2.71, 7.38, 21.04], [5.42, 9.9, 21.07], [-0.0, 4.99, 21.18], [2.71, 2.55, 20.9], [5.41, 1.26, 22.47], [2.7, 6.26, 22.49], [2.71, 2.6, 23.54], [-0.01, 5.0, 23.87], [1.37, 8.79, 23.77], [4.03, 8.79, 23.76], [5.41, 2.5, 23.84], [2.7, 5.13, 23.92], [2.7, 0.18, 23.4], [5.41, 7.51, 23.67], [2.71, 9.43, 25.82], [3.51, 9.4, 38.0], [4.28, 7.14, 36.54], [1.4, 7.32, 36.43], [0.27, -0.07, 36.57], [2.68, 0.0, 34.82], [2.62, 6.61, 34.45], [5.35, 8.21, 33.79], [1.42, 5.75, 32.21], [4.03, 5.73, 32.21], [2.71, 8.14, 32.22], [5.42, 8.11, 30.62], [2.69, -0.07, 30.3], [2.7, 6.52, 29.46], [1.24, 8.82, 27.84], [4.17, 8.82, 27.83], [-0.01, 6.38, 27.73], [2.7, 6.27, 26.0], [-0.01, 7.93, 25.82], [0.8, 4.48, 38.0], [1.57, 2.23, 36.54], [4.11, 2.4, 36.43], [2.98, 4.85, 36.57], [5.39, 4.92, 34.82], [5.33, 1.69, 34.45], [2.64, 3.3, 33.79], [4.12, 0.83, 32.21], [1.32, 0.81, 32.21], [5.41, 3.22, 32.22], [2.71, 3.26, 30.59], [5.4, 4.9, 30.26], [5.41, 1.58, 29.5], [4.21, 4.17, 27.93], [1.21, 4.15, 27.94], [2.7, 0.93, 28.06], [-0.0, 1.45, 25.92], [2.71, 2.8, 26.68]], "largest_force_eV_per_A": 0.078}, "notes_on_the_results": {"warnings": ["SrCu₂O₂'s bare levels, and so the dipole, are those of its partly filled plane, and may be far from a real surface's. So may the line-up, where the crystals hardly bond.", "The joined cell has rearranged, moving an atom of Cu in SrCu₂O₂ by 3.2 Å, and another search could end elsewhere.", "The crystals have begun to react or mix, and the values include that. These atoms have lost at least half of their shortest bonds to their own crystal, and are bonded to the other: 1 O of SrCu₂O₂ (from Cu to La) and 1 Cu of SrCu₂O₂ (from O to Ru)."]}, "run_times": ["structure search with the learned potential PET-MAD and D3 (106 atoms): 343 s on 16 vCPUs (Intel Xeon).", "r²SCAN+rVV10 potentials and edges of a bulk crystal in our DFT code (10 atoms): 8 s on 16 vCPUs (Intel Xeon).", "HSE06 band edges of a bulk crystal in our DFT code (10 atoms): 11 s on 16 vCPUs (AMD EPYC).", "r²SCAN+rVV10 relaxation of a slab in our DFT code, 3 runs (70 to 106 atoms): 66 to 625 s each on 16 vCPUs (AMD EPYC, Intel Xeon).", "r²SCAN+rVV10 single point of a slab in our DFT code, 3 runs (70 to 106 atoms): 150 to 671 s each on 16 vCPUs (Intel Xeon).", "r²SCAN+rVV10 relaxation of a slab in our DFT code, 2 runs (36 atoms): 349 to 695 s each on 16 vCPUs (Intel Xeon).", "r²SCAN+rVV10 single point of a slab in our DFT code, 2 runs (36 atoms): 165 to 208 s each on 16 vCPUs (Intel Xeon)."]}